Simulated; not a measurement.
{"material": "Fm-3m Co₂MnGe(110) on P-4m2 Si₃Ge(112) [diamond structure (110)]", "family": "metals on semiconductors and insulators", "design": {"substrate": "Si3Ge", "film": "Co2MnGe", "fit": 1}, "method": "One abrupt interface between two stoichiometric slabs in vacuum, at 0 K, with the film strained to the substrate. Indices are on the axes of each space group's standard setting. Each crystal was relaxed beforehand in r²SCAN+rVV10 in VASP. The learned potential PET-MAD ranked its faces and endings, and with D3 chose the arrangement, and but for magnetic metals and some other magnets set the film's thinning and inner displacements and each slab's far face, which DFT holds as they are. r²SCAN+rVV10 in our DFT code (PAW, 480 eV, dipole correction) relaxed up to 6 Å on each side of the interface, and the same atoms of each slab alone, for up to three pairs of endings. The values are those of the pair with the highest work of separation less the cost of its two cuts, which is the potential's less what the bare slabs gain in DFT. Band edges are those of the unstrained bulk crystals in HSE06, plus any spin–orbit shift from r²SCAN in VASP, lined up by the atoms' potentials in each slab's middle, and followed to the interface along any field there.", "check_against_measurements": {"summary": "The barriers were compared with published measurements on 249 pairs, whatever face was measured and with a pair's two barriers related by its measured gap, and were 0.45 eV off for electrons and 0.53 for holes (root mean square), with the largest misses on wide gaps. Their differences between two substrates under one metal beat predicting none, though for electrons only narrowly without the gaps of over 5 eV, but those between two metals on one substrate didn't: they were 0.44 eV off against 0.38, though 70% of those measured at 0.2 eV or more had the right sign. The works were compared with those of 62 pairs, mostly from liquid drops on ceramics or glass and then raised by 28% (the median by which the solid metals' calculated surface energies exceed their liquids' measured surface tensions), and were 0.76 J/m² too high on average, most of all on nitrides, SiC and diamond, and their differences were worse than predicting none (1.04 against 0.54 J/m²). The dipole is unchecked. Where two metals' barriers were calculated to differ by 0.65 eV or more, the measured difference was typically a third of that, so a ranking of metals is the calculation's, and may not hold in real contacts. The 25 electron barriers that were calculated at 0.6 eV or less, with 1.5 eV or more for holes, were 0.5 eV too low on average. About a fifth of the library was added after this comparison: most of its magnets, ordered alloys and semimetals, every crystal of over 24 atoms, and those with Pr, Nd or a noble gas. Eleven electron barriers with those metals, seven of them Cr's, were then 0.77 eV off, or 0.43 without Cr on BN, which was 2.2 eV too low. Three more were stopped unfinished.", "properties": {"electron barrier": {"bar": "missed, with an error in a change of substrate of 0.63 eV, against a bar of 0.40 and 1.31 for predicting no change", "least_change_taken_as_resolved": "0.65 eV"}, "hole barrier": {"bar": "missed, with an error in a change of substrate of 0.80 eV, against a bar of 0.40 and 1.71 for predicting no change", "least_change_taken_as_resolved": "0.8 eV"}}, "failed": {"a barrier's change between two metals on one substrate": "an error of 0.44 eV, against a bar of 0.40 and 0.38 for predicting no change", "work of separation": "an error in a change of 1.04 J/m², against a bar of 0.45 and 0.54 for predicting no change"}}, "known_limit": "Against measurements of liquid metals on crystals with a gap, this method's works of separation did worse than predicting no change. They are those of ideal, clean faces, and can be many times the measured ones, above all on diamond, SiC and nitrides.", "warnings": ["r²SCAN often makes a magnetic metal's moments too large, as it may Co₂MnGe's.", "Si₃Ge is a small ordered cell, which stands for a crystal whose mixed atoms are usually disordered. Its gap and band edges may differ from a random one's by a few tenths of an eV.", "Nothing tests how far the two crystals would react in time, or whether this interface could be grown. Other faces, endings or oxygen contents can give very different values."], "caution": "Some of these results are doubtful; see the notes after them.", "substrate": {"formula": "Si3Ge", "space_group": "P-4m2", "lattice_lengths_A": [3.868, 3.868, 5.496], "face": "(112)", "cells_in_the_ending": 1, "outer_planes_before_relaxing": "Si₃Ge, Si₃Ge at 2.0 Å", "on_the_relaxed_bare_face": "each element's outermost atom lies at a depth of 0.0 Å for Ge and 0.3 Å for Si", "hse06_gap_eV": 0.82, "r2scan_rvv10_gap_without_spin_orbit_coupling_eV": 0.47, "spin_orbit_coupling_included": true, "bare_ionisation_energy_eV": 5.25, "bare_electron_affinity_eV": 4.42}, "film": {"formula": "Co2MnGe", "space_group": "Fm-3m", "lattice_lengths_A": [5.669, 5.669, 5.669], "face": "(110)", "cells_in_the_ending": 1, "outer_planes_before_relaxing": "Co₂MnGe, Co₂MnGe at 2.0 Å", "on_the_relaxed_bare_face": "each element's outermost atom lies at a depth of 0.0 Å for Mn, 0.0 Å for Ge and 0.1 Å for Co", "note": "The lattice lengths are the unstrained crystal's, and the bare levels the strained film's.", "bare_work_function_eV": 4.68}, "fit": "2 cells of Co₂MnGe(110) on 1 of Si₃Ge(112), with [001] along [1-10], in 42.4 Å² and 100 atoms; the film is strained by −3.3% and −3.5% in the plane and +3.7% along its normal", "values": {"electron_barrier_eV": 0.33, "hole_barrier_eV": 0.5, "work_of_separation_J_per_m2": 3.3, "shortest_distance_across_A": 2.21, "interface_dipole_eV": -0.07}, "standard_errors": {}, "definitions": {"electron_barrier_eV": "The substrate's conduction edge less the Fermi level.", "hole_barrier_eV": "The Fermi level less the substrate's valence edge.", "work_of_separation_J_per_m2": "The energy to part the interface into two relaxed slabs, with the film still strained.", "shortest_distance_across_A": "The shortest distance between an atom of the substrate and one of the film.", "interface_dipole_eV": "How far joining raises the film's levels against the substrate's, from where a common vacuum level puts them."}, "search": ["the learned potential PET-MAD, with D3's dispersion, relaxed 32 placings, and has a work of separation of 3.06 J/m² for this one", "Si₃Ge ends, before relaxing and in one cell of its face, in Si₃Ge, Si₃Ge at 2.0 Å", "Co₂MnGe ends, before relaxing and in one cell of its face, in Co₂MnGe, Co₂MnGe at 2.0 Å", "Si₃Ge's indices are on its ordered cell's axes, and its (112) is the (110) face of its parent diamond structure", "the far face of Si₃Ge, away from the interface, is capped with hydrogen, which the count of atoms includes", "the potential has no spin, and was given Ni in place of Co and Cr in place of Mn", "in the search, magnetic Co₂MnGe kept its bulk's structure throughout"], "other_endings": [], "bonding": "shortest distance across 2.21 Å (Co–Si, the film's atom first); contacts within 1.17 times their covalent radii and 0.7 Å of both atoms' shortest: Co–Si 14.1 per nm² at 2.21–2.69 Å, Mn–Si 11.8 per nm² at 2.41–2.65 Å, Mn–Ge 2.4 per nm² at 2.45 Å, Ge–Si 2.4 per nm² at 2.53 Å, Ge–Ge 2.4 per nm² at 2.63 Å, Co–Ge 4.7 per nm² at 2.77–2.78 Å", "magnetism": ["bulk Co₂MnGe is ferromagnetic, with 1.0 µB on Co and 3.2 µB on Mn and 5.0 µB for each formula unit, which came lowest from 10 collinear starts in VASP's r²SCAN before it was relaxed, by 159 meV for each magnetic atom; longer and non-collinear orders weren't tried, and the real crystal's may differ", "in our DFT code's spheres, which differ from VASP's, its magnetic atoms nearest the interface have 0.7 to 1.3 µB on Co and 3.1 to 3.2 µB on Mn, against 1.3 µB on Co and 3.4 µB on Mn at the bare face; inside the slab they have 1.0 µB on Co and 3.1 µB on Mn", "with spins started as in the bulk, the joined cell has 62.4 µB, and its parts 63.8"], "moments_of_the_structures_atoms_bohr_magnetons": [-0.0, -0.0, -0.0, -0.0, -0.0, -0.0, -0.0, -0.0, -0.0, -0.0, -0.0, -0.0, -0.0, -0.0, -0.0, -0.0, -0.0, -0.0, -0.0, -0.0, -0.0, -0.0, -0.0, -0.0, -0.0, -0.0, -0.0, -0.0, -0.0, -0.0, -0.0, -0.0, 0.0, -0.0, -0.0, 0.0, -0.0, 0.0, 0.0, -0.0, 0.01, -0.01, -0.01, 0.01, -0.0, -0.02, -0.01, -0.0, -0.0, -0.0, -0.0, -0.0, 1.31, 1.32, 3.37, -0.07, 1.09, 1.07, 3.07, -0.04, 1.05, 1.05, 3.07, -0.04, 1.03, 1.08, 3.04, -0.04, 1.12, 1.07, 3.04, -0.04, 0.72, 1.3, 3.19, -0.03, 1.31, 1.32, 3.37, -0.07, 1.09, 1.07, 3.07, -0.04, 1.05, 1.05, 3.07, -0.04, 1.03, 1.08, 3.03, -0.04, 1.11, 1.09, 3.04, -0.04, 0.73, 1.29, 3.13, -0.03], "structure": {"cell_A": [[5.47, 0.0, 0.0], [0.0, 7.754, 0.0], [0.0, 0.0, 48.0]], "symbols": "Si Ge Si Si Si Ge Si Si Si Ge Si Si Si Ge Si Si Si Ge Si Si Si Ge Si Si Si Ge Si Si Si Ge Si Si Si Ge Si Si Si Ge Si Si Si Ge Si Si Si Ge Si Si H H H H Co Co Mn Ge Co Co Mn Ge Co Co Mn Ge Co Co Mn Ge Co Co Mn Ge Co Co Mn Ge Co Co Mn Ge Co Co Mn Ge Co Co Mn Ge Co Co Mn Ge Co Co Mn Ge Co Co Mn Ge", "substrate_atoms": 52, "positions_from_the_learned_potential_A": [[1.41, 3.8, 7.78], [2.72, 5.78, 7.8], [2.72, 1.87, 7.82], [1.35, 7.72, 7.82], [4.11, 1.85, 9.7], [0.01, 3.82, 9.71], [5.47, 7.69, 9.73], [4.1, 5.77, 9.74], [1.37, 7.66, 11.64], [2.73, 1.87, 11.65], [2.74, 5.75, 11.66], [1.37, 3.84, 11.68], [4.1, 5.72, 13.57], [0.0, 7.68, 13.59], [0.0, 3.8, 13.59], [4.1, 1.89, 13.61], [1.37, 3.79, 15.51], [2.74, 5.75, 15.53], [2.74, 1.88, 15.53], [1.37, 7.71, 15.55], [4.1, 1.86, 17.45], [0.0, 3.82, 17.47], [0.0, 7.7, 17.47], [4.1, 5.78, 17.49], [1.37, 7.69, 19.39], [2.74, 1.89, 19.41], [2.74, 5.77, 19.41], [1.37, 3.85, 19.43], [4.1, 5.76, 21.33], [0.0, 7.72, 21.35], [0.0, 3.84, 21.35], [4.1, 1.92, 21.36], [1.37, 3.83, 23.26], [2.74, 5.79, 23.28], [2.74, 1.91, 23.28], [1.37, 7.75, 23.3], [4.1, 1.88, 25.2], [5.46, 3.84, 25.22], [5.46, 7.72, 25.2], [4.1, 5.8, 25.25], [1.41, 7.7, 27.08], [2.73, 1.92, 27.16], [2.73, 5.77, 27.16], [1.37, 3.88, 27.17], [3.98, 5.72, 29.15], [5.44, 7.6, 28.93], [5.47, 3.75, 29.03], [4.03, 1.92, 29.17], [0.53, 3.8, 6.58], [3.62, 5.8, 6.56], [3.58, 1.84, 6.59], [0.48, 7.72, 6.6], [0.16, 0.36, 41.44], [2.9, 0.36, 41.44], [1.53, 2.29, 41.44], [4.26, 2.29, 41.44], [2.9, 2.29, 39.36], [0.16, 2.29, 39.36], [4.26, 0.36, 39.36], [1.53, 0.36, 39.36], [0.16, 0.36, 37.28], [2.9, 0.36, 37.28], [1.53, 2.29, 37.28], [4.26, 2.29, 37.28], [2.9, 2.29, 35.2], [0.16, 2.29, 35.2], [4.26, 0.36, 35.2], [1.53, 0.36, 35.2], [0.16, 0.36, 33.12], [2.9, 0.36, 33.12], [1.53, 2.29, 33.12], [4.26, 2.29, 33.12], [2.9, 2.29, 31.04], [0.16, 2.29, 31.04], [4.26, 0.36, 31.04], [1.53, 0.36, 31.04], [0.16, 4.23, 41.44], [2.9, 4.23, 41.44], [1.53, 6.17, 41.44], [4.26, 6.17, 41.44], [2.9, 6.17, 39.36], [0.16, 6.17, 39.36], [4.26, 4.23, 39.36], [1.53, 4.23, 39.36], [0.16, 4.23, 37.28], [2.9, 4.23, 37.28], [1.53, 6.17, 37.28], [4.26, 6.17, 37.28], [2.9, 6.17, 35.2], [0.16, 6.17, 35.2], [4.26, 4.23, 35.2], [1.53, 4.23, 35.2], [0.16, 4.23, 33.12], [2.9, 4.23, 33.12], [1.53, 6.17, 33.12], [4.26, 6.17, 33.12], [2.9, 6.17, 31.04], [0.16, 6.17, 31.04], [4.26, 4.23, 31.04], [1.53, 4.23, 31.04]], "relaxed_positions_A": [[1.41, 3.8, 7.78], [2.72, 5.78, 7.8], [2.72, 1.87, 7.82], [1.35, 7.72, 7.82], [4.11, 1.85, 9.7], [0.01, 3.82, 9.71], [5.47, 7.69, 9.73], [4.1, 5.77, 9.74], [1.37, 7.66, 11.64], [2.73, 1.87, 11.65], [2.74, 5.75, 11.66], [1.37, 3.84, 11.68], [4.1, 5.72, 13.57], [0.0, 7.68, 13.59], [0.0, 3.8, 13.59], [4.1, 1.89, 13.61], [1.37, 3.79, 15.51], [2.74, 5.75, 15.53], [2.74, 1.88, 15.53], [1.37, 7.71, 15.55], [4.1, 1.86, 17.45], [0.0, 3.82, 17.47], [0.0, 7.7, 17.47], [4.1, 5.78, 17.49], [1.37, 7.69, 19.39], [2.74, 1.89, 19.41], [2.74, 5.77, 19.41], [1.37, 3.85, 19.43], [4.1, 5.76, 21.33], [0.0, 7.72, 21.35], [0.0, 3.84, 21.35], [4.1, 1.92, 21.36], [1.37, 3.83, 23.26], [2.74, 5.79, 23.28], [2.74, 1.91, 23.28], [1.37, 7.75, 23.3], [4.1, 1.9, 25.21], [5.46, 3.85, 25.22], [5.46, 7.73, 25.22], [4.1, 5.8, 25.25], [1.39, 7.7, 27.11], [2.73, 1.92, 27.18], [2.74, 5.78, 27.18], [1.35, 3.88, 27.18], [3.84, 5.76, 29.26], [5.4, 7.73, 28.95], [5.43, 3.87, 29.06], [3.86, 1.97, 29.27], [0.53, 3.8, 6.58], [3.62, 5.8, 6.56], [3.58, 1.84, 6.59], [0.48, 7.72, 6.6], [-0.0, -0.0, 41.37], [2.73, -0.0, 41.37], [1.36, 1.94, 41.37], [4.1, 1.94, 41.37], [2.73, 1.94, 39.29], [-0.0, 1.94, 39.29], [4.1, -0.0, 39.29], [1.36, -0.0, 39.29], [-0.0, -0.0, 37.21], [2.73, -0.0, 37.21], [1.36, 1.94, 37.21], [4.1, 1.94, 37.21], [2.73, 1.94, 35.16], [-0.0, 1.94, 35.17], [4.1, -0.0, 35.17], [1.37, -0.0, 35.17], [-0.0, -0.01, 33.09], [2.76, -0.01, 33.15], [1.35, 1.93, 33.12], [4.12, 1.93, 33.11], [2.74, 1.92, 31.17], [0.06, 1.94, 30.92], [4.06, -0.02, 31.01], [1.46, -0.01, 31.09], [-0.0, 3.87, 41.37], [2.73, 3.87, 41.37], [1.36, 5.81, 41.37], [4.1, 5.81, 41.37], [2.73, 5.81, 39.29], [-0.0, 5.81, 39.29], [4.1, 3.87, 39.29], [1.36, 3.87, 39.29], [-0.0, 3.87, 37.21], [2.73, 3.87, 37.21], [1.36, 5.81, 37.21], [4.1, 5.81, 37.21], [2.73, 5.81, 35.16], [-0.0, 5.81, 35.16], [4.1, 3.87, 35.17], [1.36, 3.88, 35.17], [-0.0, 3.87, 33.1], [2.75, 3.87, 33.16], [1.35, 5.8, 33.11], [4.13, 5.8, 33.1], [2.73, 5.8, 31.17], [0.05, 5.79, 30.92], [4.05, 3.86, 31.03], [1.46, 3.86, 31.1]], "largest_force_eV_per_A": 0.06}, "notes_on_the_results": {"warnings": ["Alone, the slab of Si₃Ge has states deep in its gap, as a face that isn't fully reconstructed does. Its bare levels, the dipole and the work may therefore be far from a real surface's, and so may the line-up where the crystals hardly bond."]}, "run_times": ["structure search with the learned potential PET-MAD and D3 (100 atoms): 191 s on 16 vCPUs (AMD EPYC).", "r²SCAN+rVV10 potentials and edges of a bulk crystal in our DFT code (4 atoms): 4 s on 16 vCPUs (AMD EPYC).", "HSE06 band edges of a bulk crystal in our DFT code (4 atoms): 7 s on 16 vCPUs (AMD EPYC).", "r²SCAN+rVV10 relaxation of a slab in our DFT code, 3 runs (48 to 100 atoms): 86 to 1,672 s each on 16 vCPUs (AMD EPYC, Intel Xeon).", "r²SCAN+rVV10 single point of a slab in our DFT code (100 atoms): 228 s on 60 vCPUs (Intel Xeon).", "r²SCAN+rVV10 single point of a slab in our DFT code, 2 runs (48 to 52 atoms): 39 s each on 16 vCPUs (AMD EPYC, Intel Xeon)."]}